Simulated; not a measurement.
{"formula": "ScPd2Ge3", "space_group": "I4/mmm", "property": "orbital make-up of the electronic states", "method": {"name": "r²SCAN, with Löwdin's projections of the states", "program": "our DFT code", "known_error": "In our tests on 61 crystals, our DFT code and VASP agreed within 0.05 eV on a centre and 1 point on a share nine times in ten, but another choice of orbitals often changes a share by 10 to 60% of itself, and typically moves a centre by 0.1 eV, or by 0.3 for an early metal's d and 0.7 for a metal's p."}, "notes": ["Our DFT code projects the states on free atoms' orbitals, made orthogonal by Löwdin's method, and our own script averages over energy, so counts and shares are approximate.", "A shell's centre is the mean energy of the middle 80% of its filled states, over all its element's atoms, and its marks are the means around their 10% and 90% points. Its count includes its share of the bonds, so a formally empty shell has one too.", "Energies are from the Fermi level, and states are counted down to −12 eV, or −17 for Sc 3d, Ge 4s and Ge 4p. A shell may have gaps between its marks, so its centre is a mean and needn't be a level. Weight in a distant band can pull a mark far out, and the centre too.", "Densities of states are of both spins, and are converged to about 5%, except beside narrow peaks and in dips. Those at the Fermi level are averaged over about 0.1 eV, so beside a steep edge they take in its tail.", "The rest of the states lies in shells that aren't named, such as most elements' outer s, or in no orbital, as between the atoms. Most metals' empty p shells aren't projected on, so their neighbours' counts and shares take in part of that weight.", "The d shell of Sc is wide enough to take in part of the neighbours' states, so its weight in the filled states and at the Fermi level can be too high."], "structure": {"cell": {"a": 4.027, "c": 26.193}, "sites": [["Sc", "4e", 0, 0, 0.155], ["Pd", "4d", 0, 0.5, 0.25], ["Pd", "4e", 0, 0, 0.399], ["Ge", "4e", 0, 0, 0.3081], ["Ge", "8g", 0, 0.5, 0.0474]], "relaxed_in": "r²SCAN", "starting_structure": "a guess, made by putting other elements into a structure that a learned potential had relaxed, and scaling its cell"}, "values": {"filled_shells": {"Sc 3d": {"electrons_per_atom": 1.8, "centre_eV": -1.75, "lower_mark_eV": -6.0, "upper_mark_eV": -0.2}, "Pd 4d": {"electrons_per_atom": 9.2, "centre_eV": -3.99, "lower_mark_eV": -5.7, "upper_mark_eV": -2.0}, "Ge 4s": {"electrons_per_atom": 1.4, "centre_eV": -8.98, "lower_mark_eV": -11.5, "upper_mark_eV": -3.0}, "Ge 4p": {"electrons_per_atom": 2.8, "centre_eV": -3.62, "lower_mark_eV": -7.7, "upper_mark_eV": -0.7}}, "states_at_the_fermi_level_per_eV_per_atom": 0.44, "mean_states_per_eV_per_atom_in_ranges_from_the_fermi_level": {"−1.5 to 0 eV": 0.48, "−0.3 to 0 eV": 0.52, "0 to 0.3 eV": 0.37, "0 to 1.5 eV": 0.45}, "shares_at_the_fermi_level_percent": {"Ge 4p": 33, "Pd 4d": 30, "Sc 3d": 27, "Ge 4s": 4, "the rest": 6}, "states_at_the_fermi_level_per_eV_per_atom_of_its_element": {"Sc 3d": 0.72, "Pd 4d": 0.4, "Ge 4s": 0.037, "Ge 4p": 0.29}}, "ground_state": {"method": "r²SCAN", "program": "our DFT code", "energy_above_hull_meV_per_atom": 128, "magnetic_order": "none"}, "notes_on_the_results": {"notes": ["Within 1.5 eV of the Fermi level the density of states, per eV and atom and averaged over about 0.1 eV, is highest (1.12) at +1.40 eV. Within 1.5 eV of the Fermi level it is lowest (0.25) at +0.45 eV."]}, "run_times": {"this_property": ["Our DFT code, r²SCAN single point with density of states (12 atoms, 9×9×9 k-mesh, 17×17×17 k-mesh for the density of states): 38 s on 16 vCPUs (AMD EPYC)."]}}